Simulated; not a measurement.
{"material": "P6₃/mcm Y₅Ge₃(0001) on P4₂/mbc SeO₂(100)", "family": "metals on semiconductors and insulators", "design": {"substrate": "SeO2", "film": "Y5Ge3", "fit": 1}, "method": "Our DFT code. r²SCAN+rVV10 with PAW at 480 eV and a dipole correction, on two stoichiometric slabs that meet at one interface, in vacuum. A metal's slab is about 12 Å thick, and another's about 18 to 22 Å, or less in the densest crystals. The learned potential PET-MAD, with D3, thins the strained film, relaxes each slab's far face, and searches the placings of a few stored endings. It moves a magnetic metal, and some other magnets, only as a whole, and those thin as a usual metal does. For up to three pairs of endings, DFT then relaxes up to 6 Å on each side of the interface, with the rest of the film rigid, and the same atoms of each slab alone. The values are those of the pair with the highest work of separation less the cost of its two cuts, which is the potential's less what the bare slabs gain in DFT. Band edges are the unstrained bulk crystals' in HSE06, plus spin–orbit shifts from r²SCAN in VASP where an element is as heavy as Cu (in a magnet, only with Se, Br, Te or I). They are lined up by the atoms' potentials in each slab's middle, and followed to the interface along any field there. Where a metal's carriers enter r²SCAN's own bands, they are read just behind the relaxed atoms. The crystals were relaxed once beforehand in VASP's r²SCAN+rVV10, and PET-MAD ranked their faces.", "check_against_measurements": {"summary": "The barriers were compared with published measurements on 249 pairs, whatever face was measured and with a pair's two barriers related by its measured gap, and were 0.45 eV off for electrons and 0.53 for holes (root mean square), with the largest misses on wide gaps. Their differences between two substrates under one metal beat predicting none, though for electrons only narrowly without the gaps of over 5 eV, but those between two metals on one substrate didn't: they were 0.44 eV off against 0.38, though 70% of those measured at 0.2 eV or more had the right sign. The works were compared with those of 62 pairs, mostly from liquid drops on ceramics or glass and then raised by 28% (the median by which the solid metals' calculated surface energies exceed their liquids' measured surface tensions), and were 0.76 J/m² too high on average, most of all on nitrides, SiC and diamond, and their differences were worse than predicting none (1.04 against 0.54 J/m²). The dipole is unchecked. Where two metals' barriers were calculated to differ by 0.65 eV or more, the measured difference was typically a third of that, so a ranking of metals is the calculation's, and may not hold in real contacts. The 25 electron barriers that were calculated at 0.6 eV or less, with 1.5 eV or more for holes, were 0.5 eV too low on average. About a fifth of the library was added after this comparison: most of its magnets, ordered alloys and semimetals, every crystal of over 24 atoms, and those with Pr, Nd or a noble gas. Eleven electron barriers with those metals, seven of them Cr's, were then 0.77 eV off, or 0.43 without Cr on BN, which was 2.2 eV too low. Three more were stopped unfinished.", "properties": {"electron barrier": {"bar": "missed, with an error in a change of substrate of 0.63 eV, against a bar of 0.40 and 1.31 for predicting no change", "least_change_taken_as_resolved": "0.65 eV"}, "hole barrier": {"bar": "missed, with an error in a change of substrate of 0.80 eV, against a bar of 0.40 and 1.71 for predicting no change", "least_change_taken_as_resolved": "0.8 eV"}}, "failed": {"a barrier's change between two metals on one substrate": "an error of 0.44 eV, against a bar of 0.40 and 0.38 for predicting no change", "work of separation": "an error in a change of 1.04 J/m², against a bar of 0.45 and 0.54 for predicting no change"}}, "known_limit": "Against measurements of liquid metals on crystals with a gap, this method's works of separation did worse than predicting no change. They are those of ideal, clean faces, and can be many times the measured ones, above all on diamond, SiC and nitrides.", "no_result": "In the learned potential PET-MAD the two crystals' atoms mix at once, so the search found no abrupt interface.", "run_times": ["r²SCAN+rVV10 potentials and edges of a bulk crystal in our DFT code (24 atoms): 6 s on 16 vCPUs (AMD EPYC).", "HSE06 band edges of a bulk crystal in our DFT code (24 atoms): 14 s on 16 vCPUs (AMD EPYC)."]}